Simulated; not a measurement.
{"series": "OH replaced by X (0.8 per nm², or 1/3 for each (1×1) cell of the unreconstructed face), on hydroxylated monoclinic ZrO₂(-111), with 4.5 bridging OH per nm²", "what_changes": "the halogen X", "about": "These values are gathered from the members' own records, and the series may have further members that aren't given here. A pair of members is compared in the methods that have both. The methods disagree on it if two put it in opposite orders, each by more than any stated margin, and it's otherwise too close to tell if one is within that margin. Signs are counted likewise. A percentage is null where the mean size is within the margin. Agreement between methods doesn't show that they're right.", "quantities": [{"quantity": "the mean energy of OH(surface) + HX(g) → X(surface) + H₂O(g), in eV", "methods_and_checks": ["r²SCAN+rVV10, on the lowest structures that a search on learned potentials and DFT's relaxations found. A mean or a change counts from the starting surface. RPBE, rev-vdW-DF2 and HSE06 are single points on the r²SCAN+rVV10 structures and lattice, and of those only rev-vdW-DF2 has dispersion. The cell keeps the untreated lattice, so a modified layer can be strained. Energies have no zero-point, thermal or spin–orbit terms, and none is a barrier. These values haven't been checked against measurements."], "members": [{"member": "F", "note": "The added atoms lie on the surface, and break none of its back bonds.", "r²SCAN+rVV10": -0.56, "RPBE": -0.76, "rev-vdW-DF2": -0.55, "HSE06": -0.67}, {"member": "Cl", "note": "The added atoms lie on the surface, and break none of its back bonds.", "r²SCAN+rVV10": -0.64, "RPBE": -0.55, "rev-vdW-DF2": -0.58, "HSE06": -0.65}, {"member": "Br", "note": "The added atoms lie on the surface, and break none of its back bonds.", "r²SCAN+rVV10": -0.75, "RPBE": -0.62, "rev-vdW-DF2": -0.66, "HSE06": -0.75}], "agreement": {"margin": 0.03, "all methods": {"on_each_member's_sign": {"agree": 3, "disagree": 0}, "on_each_pair's_order": {"agree": 1, "disagree": 2}}, "RPBE against r²SCAN+rVV10": {"on_each_member's_sign": {"agree": 3, "disagree": 0}, "on_each_pair's_order": {"agree": 1, "disagree": 2}, "mean_difference": 0.00667, "mean_absolute_difference_as_percent_of_the_mean_size": 21.5, "mean_absolute_difference_in_changes_between_members_as_percent_of_their_mean_size": 173.7}, "rev-vdW-DF2 against r²SCAN+rVV10": {"on_each_member's_sign": {"agree": 3, "disagree": 0}, "on_each_pair's_order": {"agree": 2, "disagree": 0, "too_close_to_tell": 1}, "mean_difference": 0.0533, "mean_absolute_difference_as_percent_of_the_mean_size": 8.2, "mean_absolute_difference_in_changes_between_members_as_percent_of_their_mean_size": 42.1}, "HSE06 against r²SCAN+rVV10": {"on_each_member's_sign": {"agree": 3, "disagree": 0}, "on_each_pair's_order": {"agree": 2, "disagree": 0, "too_close_to_tell": 1}, "mean_difference": -0.04, "mean_absolute_difference_as_percent_of_the_mean_size": 6.2, "mean_absolute_difference_in_changes_between_members_as_percent_of_their_mean_size": 57.9}}}, {"quantity": "the rise of the vacuum level over the slab's inside, in eV", "methods_and_checks": ["r²SCAN+rVV10, on the lowest structures that a search on learned potentials and DFT's relaxations found. A mean or a change counts from the starting surface. RPBE, rev-vdW-DF2 and HSE06 are single points on the r²SCAN+rVV10 structures and lattice, and of those only rev-vdW-DF2 has dispersion. The cell keeps the untreated lattice, so a modified layer can be strained. Energies have no zero-point, thermal or spin–orbit terms, and none is a barrier. These values haven't been checked against measurements."], "members": [{"member": "F", "r²SCAN+rVV10": 0.33, "RPBE": 0.31, "rev-vdW-DF2": 0.31, "HSE06": 0.34}, {"member": "Cl", "r²SCAN+rVV10": 0.31, "RPBE": 0.31, "rev-vdW-DF2": 0.29, "HSE06": 0.31}, {"member": "Br", "r²SCAN+rVV10": 0.39, "RPBE": 0.39, "rev-vdW-DF2": 0.37, "HSE06": 0.4}], "agreement": {"margin": 0.03, "all methods": {"on_each_member's_sign": {"agree": 3, "disagree": 0}, "on_each_pair's_order": {"agree": 2, "disagree": 0, "too_close_to_tell": 1}}, "RPBE against r²SCAN+rVV10": {"on_each_member's_sign": {"agree": 3, "disagree": 0}, "on_each_pair's_order": {"agree": 2, "disagree": 0, "too_close_to_tell": 1}, "mean_difference": -0.00667, "mean_absolute_difference_as_percent_of_the_mean_size": 1.9, "mean_absolute_difference_in_changes_between_members_as_percent_of_their_mean_size": 25.0}, "rev-vdW-DF2 against r²SCAN+rVV10": {"on_each_member's_sign": {"agree": 3, "disagree": 0}, "on_each_pair's_order": {"agree": 2, "disagree": 0, "too_close_to_tell": 1}, "mean_difference": -0.02, "mean_absolute_difference_as_percent_of_the_mean_size": 5.8, "mean_absolute_difference_in_changes_between_members_as_percent_of_their_mean_size": 0.0}, "HSE06 against r²SCAN+rVV10": {"on_each_member's_sign": {"agree": 3, "disagree": 0}, "on_each_pair's_order": {"agree": 2, "disagree": 0, "too_close_to_tell": 1}, "mean_difference": 0.00667, "mean_absolute_difference_as_percent_of_the_mean_size": 1.9, "mean_absolute_difference_in_changes_between_members_as_percent_of_their_mean_size": 12.5}}}]}